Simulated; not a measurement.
{"material": "P4₂/mnm SnO₂(100) on F-43m CuBr(110)", "family": "junctions of semiconductors and insulators", "design": {"substrate": "CuBr", "film": "SnO2", "fit": 1}, "method": "One abrupt interface between two stoichiometric slabs in vacuum, at 0 K, with the film strained to the substrate. Each crystal was relaxed beforehand in r²SCAN+rVV10 in VASP. The learned potential PET-MAD ranked its faces and endings, and with D3 chose the arrangement, and but for a ferromagnet set the film's thinning and inner displacements and each slab's far face, which DFT holds as they are. r²SCAN+rVV10 in our DFT code (PAW, 480 eV, dipole correction) relaxed up to 6 Å on each side of the interface, and the same atoms of each slab alone, for up to three pairs of endings. The values are those of the pair with the highest work of separation less what its two cuts cost in the potential. Band edges are those of the unstrained bulk crystals in HSE06, plus any spin–orbit shift from r²SCAN in VASP, lined up by the atoms' potentials in each slab's middle, and followed to the interface along any field there.", "check_against_measurements": {"summary": "The valence offsets were compared with published measurements on 103 pairs, whatever face was measured, and the conduction offsets on 40, many of them derived from measured gaps. They were 0.91 and 0.93 eV off (root mean square). Half of the valence offsets were within 0.38 eV, but 19 missed by over 1 eV, and the worst by 3.9 eV. Sorted afterwards, those with a face that is said to be made neutral by a partly filled plane, or with a warning of a field, did no better than predicting no change, and those with a gap of over 6 eV were about 1.2 eV off. The work and the dipole are unchecked. About a fifth of the library was added after this comparison: most of its magnets, ordered alloys and semimetals, every crystal of over 24 atoms, and those with Pr, Nd or a noble gas.", "properties": {"valence offset": {"bar": "missed, with a mean error in a change of 0.92 eV, against a bar of 0.35 and 1.76 for predicting no change", "least_change_taken_as_resolved": "0.95 eV"}, "conduction offset": {"bar": "missed, with a mean error in a change of 0.70 eV, against a bar of 0.35 and 1.42 for predicting no change", "least_change_taken_as_resolved": "0.95 eV"}}}, "known_limit": "Our DFT code often warns that a k-mesh, which is shifted off Γ, lacks the crystal's symmetry. For 107 bulk crystals with that warning, the HSE06 gaps were within 0.1 eV of VASP's. Its effect on the slabs is untested.", "warnings": ["Nothing tests whether the two crystals would react, or whether this interface could be grown. Other faces, endings or oxygen contents can give very different values."], "caution": "Some of these results are doubtful; see the notes after them.", "substrate": {"formula": "CuBr", "space_group": "F-43m", "lattice_lengths_A": [5.624, 5.624, 5.624], "face": "(110)", "cells_in_the_ending": 1, "outer_planes_before_relaxing": "CuBr, CuBr at 2.0 Å", "hse06_gap_eV": 2.19, "spin_orbit_coupling_included": true, "bare_ionisation_energy_eV": 5.91, "bare_electron_affinity_eV": 3.72}, "film": {"formula": "SnO2", "space_group": "P4_2/mnm", "lattice_lengths_A": [4.752, 4.752, 3.205], "face": "(100)", "cells_in_the_ending": 1, "outer_planes_before_relaxing": "O, Sn at 0.9 Å, O at 1.8 Å, O at 2.4 Å", "hse06_gap_eV": 2.85, "spin_orbit_coupling_included": true, "bare_ionisation_energy_eV": 9.15, "bare_electron_affinity_eV": 6.3}, "fit": "3 cells of SnO₂(100) on 2 of CuBr(110), with [01-1] along [001], in 44.7 Å² and 120 atoms; the film is strained by +1.3% and −3.4% in the plane and +1.6% along its normal", "values": {"valence_offset_eV": -2.21, "conduction_offset_eV": -1.54, "work_of_separation_J_per_m2": 0.48, "shortest_distance_across_A": 1.93, "interface_dipole_eV": 1.03, "alignment": "staggered (type II), with the lower conduction edge in SnO₂ and the higher valence edge in CuBr"}, "standard_errors": {"valence_offset_eV": 0.2, "conduction_offset_eV": 0.2}, "definitions": {"valence_offset_eV": "The film's valence edge less the substrate's.", "conduction_offset_eV": "The film's conduction edge less the substrate's.", "work_of_separation_J_per_m2": "The energy to part the interface into two relaxed slabs, with the film still strained.", "shortest_distance_across_A": "The shortest distance between an atom of the substrate and one of the film.", "interface_dipole_eV": "How far joining raises the film's levels against the substrate's, from where a common vacuum level puts them.", "standard_errors": "Rough allowances for tied endings, a field in a slab or charge in r²SCAN's bands. They aren't statistical, and leave out the method's own error."}, "search": ["the learned potential PET-MAD, with D3's dispersion, relaxed 32 placings, and has a work of separation of 0.52 J/m² for this one", "CuBr ends, before relaxing and in one cell of its face, in CuBr, CuBr at 2.0 Å", "SnO₂ ends, before relaxing and in one cell of its face, in O, Sn at 0.9 Å, O at 1.8 Å, O at 2.4 Å"], "other_endings": [], "bonding": "shortest distance across 1.93 Å (O–Cu, the film's atom first); contacts within 1.17 times their covalent radii and 0.7 Å of both atoms' shortest: O–Cu 4.5 per nm² at 1.93–1.99 Å", "structure": {"cell_A": [[0.0, 5.624, 0.0], [-7.953, 0.0, 0.0], [0.0, 0.0, 56.0]], "symbols": "Cu Br Cu Br Cu Br Cu Br Cu Br Cu Br Cu Br Cu Br Cu Br Cu Br Cu Br Cu Br Cu Br Cu Br Cu Br Cu Br Cu Br Cu Br Cu Br Cu Br Cu Br Cu Br Cu Br Cu Br O Sn O O Sn O O Sn O O Sn O O Sn O O Sn O O Sn O O Sn O O Sn O O Sn O O Sn O O Sn O O Sn O O Sn O O Sn O O Sn O O Sn O O Sn O O Sn O O Sn O O Sn O O Sn O O Sn O O Sn O", "substrate_atoms": 48, "positions_from_the_learned_potential_A": [[-1.96, 3.3, 7.81], [-3.95, 3.85, 6.55], [-3.96, 5.02, 8.59], [-1.97, 1.0, 8.69], [-1.98, 2.69, 10.37], [-3.97, 4.04, 10.8], [-3.98, 0.0, 12.63], [-1.99, 1.41, 12.63], [-1.99, 2.81, 14.62], [-3.98, 4.22, 14.62], [-3.98, 0.0, 16.6], [-1.99, 1.41, 16.6], [-1.99, 2.81, 18.59], [-3.98, 4.22, 18.59], [-3.98, 0.0, 20.58], [-1.99, 1.41, 20.58], [-1.99, 2.81, 22.57], [-3.98, 4.22, 22.57], [-3.97, 0.11, 24.62], [-1.9, 1.3, 24.42], [-3.16, 1.98, 26.46], [-4.02, 4.17, 26.45], [-4.16, 1.08, 28.56], [-1.91, 0.81, 28.05], [-5.94, 3.3, 7.81], [-7.93, 3.85, 6.55], [-7.94, 5.02, 8.59], [-5.95, 1.0, 8.69], [-5.96, 2.69, 10.37], [-7.95, 4.04, 10.8], [0.0, 0.0, 12.63], [-5.96, 1.41, 12.63], [-5.96, 2.81, 14.62], [0.0, 4.22, 14.62], [-7.95, 0.0, 16.6], [-5.96, 1.41, 16.6], [-5.96, 2.81, 18.59], [-7.95, 4.22, 18.59], [0.0, 0.0, 20.58], [-5.96, 1.41, 20.58], [-5.96, 2.81, 22.57], [0.0, 4.22, 22.57], [-7.88, 5.46, 24.76], [-6.01, 1.35, 24.52], [-5.74, 2.58, 26.77], [-7.93, 3.89, 26.51], [-6.84, 4.4, 28.51], [-6.47, 1.27, 28.61], [-6.49, 1.49, 49.45], [-7.46, 0.06, 48.43], [-5.5, 0.1, 47.58], [-0.24, 1.09, 46.86], [-7.43, 2.82, 45.99], [-6.64, 4.51, 45.1], [-6.64, 1.69, 44.48], [-7.43, 0.01, 43.58], [-5.59, 0.21, 42.66], [-0.29, 1.15, 42.09], [-7.43, 2.82, 41.17], [-6.63, 4.5, 40.25], [-6.63, 1.69, 39.68], [-7.43, 0.01, 38.76], [-5.59, 0.21, 37.84], [-0.29, 1.15, 37.27], [-7.43, 2.82, 36.34], [-6.63, 4.5, 35.42], [-6.65, 1.71, 34.79], [-7.44, 0.0, 33.95], [-5.57, 0.18, 33.03], [-0.19, 0.98, 32.29], [-7.46, 2.82, 31.51], [-6.42, 4.2, 30.38], [-1.19, 5.24, 49.45], [-2.16, 3.81, 48.43], [-0.2, 3.85, 47.58], [-2.89, 4.84, 46.86], [-2.13, 0.94, 45.99], [-1.34, 2.63, 45.1], [-1.33, 5.44, 44.48], [-2.13, 3.76, 43.58], [-0.28, 3.96, 42.66], [-2.94, 4.89, 42.09], [-2.13, 0.95, 41.17], [-1.33, 2.62, 40.25], [-1.32, 5.43, 39.68], [-2.13, 3.76, 38.76], [-0.28, 3.96, 37.84], [-2.94, 4.89, 37.27], [-2.13, 0.95, 36.34], [-1.33, 2.62, 35.41], [-1.35, 5.46, 34.79], [-2.12, 3.75, 33.93], [-0.23, 3.9, 33.04], [-2.84, 4.8, 32.32], [-2.15, 1.02, 31.48], [-1.24, 2.55, 30.54], [-3.84, 3.37, 49.45], [-4.81, 1.93, 48.43], [-2.85, 1.97, 47.58], [-5.54, 2.96, 46.86], [-4.78, 4.69, 45.99], [-3.99, 0.76, 45.1], [-3.98, 3.57, 44.48], [-4.78, 1.88, 43.58], [-2.94, 2.08, 42.66], [-5.59, 3.02, 42.09], [-4.78, 4.7, 41.17], [-3.98, 0.75, 40.25], [-3.98, 3.56, 39.68], [-4.78, 1.88, 38.76], [-2.94, 2.08, 37.84], [-5.59, 3.02, 37.27], [-4.78, 4.7, 36.34], [-3.98, 0.75, 35.42], [-4.0, 3.6, 34.79], [-4.78, 1.88, 33.96], [-2.92, 2.05, 33.03], [-5.52, 2.92, 32.34], [-4.79, 4.71, 31.56], [-3.89, 0.56, 30.49]], "relaxed_positions_A": [[-1.96, 3.3, 7.81], [-3.95, 3.85, 6.55], [-3.96, 5.02, 8.59], [-1.97, 1.0, 8.69], [-1.98, 2.69, 10.37], [-3.97, 4.04, 10.8], [-3.98, 0.0, 12.63], [-1.99, 1.41, 12.63], [-1.99, 2.81, 14.62], [-3.98, 4.22, 14.62], [-3.98, 0.0, 16.6], [-1.99, 1.41, 16.6], [-1.99, 2.81, 18.59], [-3.98, 4.22, 18.59], [-3.98, 0.0, 20.58], [-1.99, 1.41, 20.58], [-1.99, 2.81, 22.57], [-3.98, 4.22, 22.57], [-3.96, 0.07, 24.64], [-1.89, 1.31, 24.45], [-3.22, 1.92, 26.44], [-4.0, 4.17, 26.52], [-4.21, 1.12, 28.56], [-1.93, 0.84, 28.13], [-5.94, 3.3, 7.81], [-7.93, 3.85, 6.55], [-7.94, 5.02, 8.59], [-5.95, 1.0, 8.69], [-5.96, 2.69, 10.37], [-7.95, 4.04, 10.8], [0.0, 0.0, 12.63], [-5.96, 1.41, 12.63], [-5.96, 2.81, 14.62], [0.0, 4.22, 14.62], [-7.95, 0.0, 16.6], [-5.96, 1.41, 16.6], [-5.96, 2.81, 18.59], [-7.95, 4.22, 18.59], [0.0, 0.0, 20.58], [-5.96, 1.41, 20.58], [-5.96, 2.81, 22.57], [0.0, 4.22, 22.57], [-7.87, 5.46, 24.74], [-5.99, 1.36, 24.54], [-5.74, 2.57, 26.81], [-7.93, 3.89, 26.51], [-6.89, 4.46, 28.5], [-6.53, 1.33, 28.72], [-6.48, 1.48, 49.39], [-7.45, 0.04, 48.37], [-5.49, 0.08, 47.52], [-0.23, 1.07, 46.8], [-7.41, 2.8, 45.93], [-6.62, 4.49, 45.03], [-6.62, 1.68, 44.42], [-7.42, -0.01, 43.52], [-5.57, 0.19, 42.6], [-0.27, 1.13, 42.03], [-7.42, 2.8, 41.11], [-6.61, 4.48, 40.19], [-6.61, 1.67, 39.62], [-7.42, -0.01, 38.69], [-5.57, 0.19, 37.77], [-0.27, 1.13, 37.2], [-7.42, 2.8, 36.28], [-6.62, 4.49, 35.38], [-6.63, 1.69, 34.76], [-7.43, -0.01, 33.88], [-5.55, 0.14, 33.01], [-0.17, 0.97, 32.22], [-7.44, 2.81, 31.44], [-6.45, 4.25, 30.36], [-1.17, 5.22, 49.39], [-2.15, 3.79, 48.37], [-0.19, 3.83, 47.52], [-2.88, 4.82, 46.8], [-2.11, 0.92, 45.93], [-1.32, 2.62, 45.03], [-1.32, 5.43, 44.42], [-2.12, 3.74, 43.52], [-0.27, 3.94, 42.6], [-2.92, 4.88, 42.03], [-2.12, 0.93, 41.11], [-1.31, 2.61, 40.19], [-1.31, 5.42, 39.62], [-2.12, 3.74, 38.69], [-0.27, 3.94, 37.77], [-2.92, 4.88, 37.2], [-2.12, 0.93, 36.28], [-1.32, 2.61, 35.37], [-1.33, 5.43, 34.75], [-2.1, 3.73, 33.85], [-0.2, 3.87, 33.02], [-2.84, 4.8, 32.27], [-2.14, 1.01, 31.39], [-1.27, 2.63, 30.57], [-3.82, 3.35, 49.39], [-4.8, 1.91, 48.37], [-2.84, 1.95, 47.52], [-5.53, 2.95, 46.8], [-4.76, 4.67, 45.93], [-3.97, 0.74, 45.03], [-3.97, 3.55, 44.42], [-4.77, 1.87, 43.52], [-2.92, 2.06, 42.6], [-5.57, 3.0, 42.03], [-4.77, 4.68, 41.11], [-3.96, 0.73, 40.19], [-3.96, 3.54, 39.62], [-4.77, 1.87, 38.69], [-2.92, 2.06, 37.77], [-5.57, 3.0, 37.2], [-4.77, 4.68, 36.28], [-3.98, 0.75, 35.39], [-3.97, 3.57, 34.75], [-4.76, 1.86, 33.89], [-2.89, 2.0, 32.99], [-5.5, 2.9, 32.29], [-4.79, 4.7, 31.5], [-3.93, 0.59, 30.46]], "largest_force_eV_per_A": 0.017}, "notes_on_the_results": {"warnings": ["The slab of SnO₂ carries a field, by which its levels are put 0.15 eV lower at the interface than in its middle. The values are less sure for that.", "In r²SCAN's narrower gaps the two crystals' bands overlap, so charge that passes between them may make the offsets too small.", "The interface has rearranged, moving an atom of Cu in CuBr by 1.6 Å. The work includes that, and another search could end elsewhere."]}, "run_times": ["structure search with the learned potential PET-MAD and D3 (120 atoms): 392 s on 16 vCPUs (AMD EPYC).", "r²SCAN+rVV10 potentials and edges of a bulk crystal in our DFT code, 2 runs (2 to 6 atoms): 6 s each on 16 vCPUs (AMD EPYC, Intel Xeon).", "HSE06 band edges of a bulk crystal in our DFT code, 2 runs (2 to 6 atoms): 5 to 6 s each on 16 vCPUs (AMD EPYC).", "r²SCAN+rVV10 relaxation of a slab in our DFT code, 3 runs (48 to 120 atoms): 29 to 278 s each on 16 vCPUs (AMD EPYC, Intel Xeon).", "r²SCAN+rVV10 single point of a slab in our DFT code, 3 runs (48 to 120 atoms): 39 to 196 s each on 16 vCPUs (AMD EPYC, Intel Xeon)."]}